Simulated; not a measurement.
{"film": "amorphous In–Ga–Zn oxide (In:Ga:Zn = 1:1:2)", "defect": "an added N₂ molecule", "method": "Plane-wave PAW DFT in our DFT code, at the one k-point (¼, ¼, ¼) and at the film's own fixed lattice. r²SCAN found the structures, with the middle of a smooth cutoff at 330 eV in the searches and then at 540 eV. HSE06, DD-PBE0 and HISS are single points at those structures, at 510 eV. DD-PBE0 has 1/ε∞ = 0.28 of exact exchange, by the film's calculated ε∞, and HISS is a double range-separated hybrid. An even number of electrons was relaxed without spin, and then tested for a lower magnetic state in r²SCAN, but not in the hybrids. \"HSE06, relaxed\" is no single point, but has each structure converged again in HSE06. At each charge DFT relaxed starting structures about the site. Where a first round of those gave a form of the wanted sort, with an even number of electrons, a learned potential proposed more. The lowest form of that sort was taken, which needn't be the lowest in the cell. Where hops were searched, it then settled, step by step, into any lower minimum that it reaches with its charge kept, either over less than 0.2 eV or, if that minimum is no hop away, by a way no higher than its lowest hop. The film wasn't annealed about it. Only whole, neutral N₂ was searched. The first starts lay within about 3.5 Å of the chosen O, and were followed wherever they relaxed to. No dispersion correction was added, which would lower a molecule's energy in the film. Its turning and rattling are treated as harmonic vibrations, which is crude in a wide void. A formation energy counts from the free molecule at rest. A site that has no such form, as one that traps nothing, has no value. Two sites that lead to one form count once. Each quantity is over the sites that have it in all the methods shown, if there are at least four, and a method that lacks over a fifth of its sites isn't shown. Any groups are by the metals about the defect's anion, or for a level or a filling about the O that was taken out.", "film's_making": "The film is modelled by 8 cubic, periodic and stoichiometric cells of 162 atoms, with no surface and no hydrogen of their own. A learned potential cooled each from a melt, at 30 K/ps from 1,900 to 700 K, at no pressure. Most compositions were cooled more slowly, but those like this one then tend to crystallise. r²SCAN relaxed the cells to zero pressure, though a cube keeps a shear stress of about 1 GPa, and aged them: it put a vacancy (neutral, and +2) or a proton at each O, or a hydride beside each metal atom, relaxed, undid that and relaxed again, and kept any form that was over 0.04 eV lower with no O–O or metal–metal bond. A wider search can still find lower ones. A sputtered or ALD film isn't made so, and its structure may differ.", "known_errors": {"levels": "At 30 sites of ten such defects in three compositions, r²SCAN's search was repeated with up to twice the starts and other random shakes. Of their 55 forms, 51 kept their energy within 0.05 eV. The other four differed by 0.3 to 0.5 eV (20 to 35% of r²SCAN's mean gap), two each way, so a search can miss a lower form. In cells four times as large, relaxed again in r²SCAN at the lower cutoff and with no new search, 55 formation energies moved by 0.13 eV, and 39 levels by 0.12 (root mean squares; both about 9% of that gap). Those of charged added O, of two holes and of two trapped electrons moved by up to 0.5. At the same structures, 16 r²SCAN levels differed in VASP by 0.04 eV, and 47 formation energies by 0.08 (root mean squares; 3 and 6% of that gap)."}, "lab_check": {"levels": "No energy or level of this defect in an amorphous film was compared with a measurement, so those and their trends with composition are unchecked."}, "density_g/cm³": 5.67, "sites": "8 in 8 cells, each an O that was chosen beside its cell's widest void", "of_which_had_their_hops_searched,_and_so_could_settle_lower": 8, "mean_gap_eV": {"r²SCAN": 1.36, "HSE06": 2.49, "DD-PBE0": 3.48, "HISS": 3.4, "HSE06, relaxed": 2.54}, "the formation energy at charge 0, in eV": {"sites": 8, "mean": {"r²SCAN": 0.73, "HSE06": 1.08, "DD-PBE0": 1.04, "HISS": 0.94, "HSE06, relaxed": 1.08}, "standard_deviation": {"r²SCAN": 0.43, "HSE06": 0.46, "DD-PBE0": 0.46, "HISS": 0.46, "HSE06, relaxed": 0.46}, "least": {"r²SCAN": 0.29, "HSE06": 0.6, "DD-PBE0": 0.57, "HISS": 0.46, "HSE06, relaxed": 0.6}, "most": {"r²SCAN": 1.62, "HSE06": 2.07, "DD-PBE0": 2.03, "HISS": 1.92, "HSE06, relaxed": 2.06}}}